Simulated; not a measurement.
{"material": "F-43m GaP(100) on Pnma Sb₂Se₃(100)", "family": "junctions of semiconductors and insulators", "design": {"substrate": "Sb2Se3", "film": "GaP", "fit": 1}, "method": "One abrupt interface between two stoichiometric slabs in vacuum, at 0 K, with the film strained to the substrate. Indices are on the axes of each space group's standard setting. Each crystal was relaxed beforehand in r²SCAN+rVV10 in VASP. The learned potential PET-MAD ranked its faces and endings, and with D3 chose the arrangement, and but for magnetic metals and some other magnets set the film's thinning and inner displacements and each slab's far face, which DFT holds as they are. r²SCAN+rVV10 in our DFT code (PAW, 480 eV, dipole correction) relaxed up to 6 Å on each side of the interface, and the same atoms of each slab alone, for up to three pairs of endings. The values are those of the pair with the highest work of separation less the cost of its two cuts, which is the potential's less what the bare slabs gain in DFT. Band edges are those of the unstrained bulk crystals in HSE06, plus any spin–orbit shift from r²SCAN in VASP, lined up by the atoms' potentials in each slab's middle, and followed to the interface along any field there.", "check_against_measurements": {"summary": "The valence offsets were compared with published measurements on 103 pairs, whatever face was measured, and the conduction offsets on 40, many of them derived from measured gaps. They were 0.91 and 0.93 eV off (root mean square). Half of the valence offsets were within 0.38 eV, but 19 missed by over 1 eV, and the worst by 3.9 eV. Sorted afterwards, those with a face that is said to be made neutral by a partly filled plane, or with a warning of a field, did no better than predicting no change, and those with a gap of over 6 eV were about 1.2 eV off. The work and the dipole are unchecked. About a fifth of the library was added after this comparison: most of its magnets, ordered alloys and semimetals, every crystal of over 24 atoms, and those with Pr, Nd or a noble gas.", "properties": {"valence offset": {"bar": "missed, with a mean error in a change of 0.92 eV, against a bar of 0.35 and 1.76 for predicting no change", "least_change_taken_as_resolved": "0.95 eV"}, "conduction offset": {"bar": "missed, with a mean error in a change of 0.70 eV, against a bar of 0.35 and 1.42 for predicting no change", "least_change_taken_as_resolved": "0.95 eV"}}}, "known_limit": "Our DFT code often warns that a k-mesh, which is shifted off Γ, lacks the crystal's symmetry. For 107 bulk crystals with that warning, the HSE06 gaps were within 0.1 eV of VASP's. Its effect on the slabs is untested.", "warnings": ["Nothing tests how far the two crystals would react in time, or whether this interface could be grown. Other faces, endings or oxygen contents can give very different values."], "caution": "Some of these results are doubtful; see the notes after them.", "substrate": {"formula": "Sb2Se3", "space_group": "Pnma", "lattice_lengths_A": [11.993, 3.991, 11.636], "face": "(100)", "cells_in_the_ending": 1, "outer_planes_before_relaxing": "Se, SbSe at 0.9 Å, SbSe at 2.0 Å, SbSe at 3.0 Å", "on_the_relaxed_bare_face": "each element's outermost atom lies at a depth of 0.0 Å for Se and 0.9 Å for Sb", "hse06_gap_eV": 1.34, "r2scan_rvv10_gap_without_spin_orbit_coupling_eV": 1.12, "spin_orbit_coupling_included": true, "bare_ionisation_energy_eV": 5.47, "bare_electron_affinity_eV": 4.13}, "film": {"formula": "GaP", "space_group": "F-43m", "lattice_lengths_A": [5.434, 5.434, 5.434], "face": "(100)", "cells_in_the_ending": 2, "outer_planes_before_relaxing": "P, Ga₂ at 1.4 Å, P₂ at 2.7 Å", "on_the_relaxed_bare_face": "each element's outermost atom lies at a depth of 0.0 Å for P and 1.7 Å for Ga", "note": "The lattice lengths are the unstrained crystal's, and the bare levels the strained film's.", "hse06_gap_eV": 2.21, "r2scan_rvv10_gap_without_spin_orbit_coupling_eV": 1.79, "spin_orbit_coupling_included": true, "bare_ionisation_energy_eV": 6.69, "bare_electron_affinity_eV": 4.48}, "fit": "6 cells of GaP(100) on 2 of Sb₂Se₃(100), with [011] along [010], in 92.9 Å² and 164 atoms; the film is strained by +3.9% and +0.9% in the plane and −2.2% along its normal", "values": {"valence_offset_eV": -0.41, "conduction_offset_eV": 0.46, "work_of_separation_J_per_m2": 0.89, "shortest_distance_across_A": 2.39, "interface_dipole_eV": 0.81, "alignment": "straddling (type I), with the lower conduction edge in Sb₂Se₃ and the higher valence edge in Sb₂Se₃"}, "standard_errors": {"work_of_separation_J_per_m2": 0.27, "valence_offset_eV": 0.48, "conduction_offset_eV": 0.48, "interface_dipole_eV": 0.16, "shortest_distance_across_A": 0.12}, "definitions": {"valence_offset_eV": "The film's valence edge less the substrate's.", "conduction_offset_eV": "The film's conduction edge less the substrate's.", "work_of_separation_J_per_m2": "The energy to part the interface into two relaxed slabs, with the film still strained.", "shortest_distance_across_A": "The shortest distance between an atom of the substrate and one of the film.", "interface_dipole_eV": "How far joining raises the film's levels against the substrate's, from where a common vacuum level puts them.", "standard_errors": "Rough allowances for tied endings, a field in a slab, charge in r²SCAN's bands or a semimetal's gap on the k-mesh. They aren't statistical, and leave out the method's own error."}, "search": ["the learned potential PET-MAD, with D3's dispersion, relaxed 32 placings of 2 pairs of endings, and has a work of separation of 0.74 J/m² for this one", "Sb₂Se₃ ends, before relaxing and in one cell of its face, in Se, SbSe at 0.9 Å, SbSe at 2.0 Å, SbSe at 3.0 Å", "GaP(100) is made neutral by a partly filled outer plane, and ends, before relaxing and in 2 cells of its face, in P, Ga₂ at 1.4 Å, P₂ at 2.7 Å"], "other_endings": ["in the same DFT with GaP ending in Ga, P₂ at 1.4 Å, Ga₂ at 2.7 Å, which ranks 0.17 J/m² behind: valence offset +0.55 eV, conduction offset +1.43 eV, dipole +0.49 eV and work of separation 0.36 J/m², with a bare ionisation energy of 5.41 eV for GaP and Ga–Se nearest across (its joined cell's furthest atom, of Ga, moved 1.12 Å)", "another pair of endings ties with the first, in this ranking or in the potential's alone, so its values could have come first"], "bonding": "shortest distance across 2.39 Å (P–Se, the film's atom first); contacts within 1.17 times their covalent radii and 0.7 Å of both atoms' shortest: P–Se 1.1 per nm² at 2.39 Å, Ga–Se 4.3 per nm² at 2.50–2.57 Å, P–Sb 1.1 per nm² at 2.57 Å", "structure": {"cell_A": [[-7.983, 0.0, 0.0], [-3.991, -11.636, 0.0], [0.0, 0.0, 57.6]], "symbols": "Se Sb Se Se Sb Sb Se Se Sb Se Se Sb Se Se Sb Sb Se Se Sb Se Se Sb Se Se Sb Sb Se Se Sb Se Se Sb Se Se Sb Sb Se Se Sb Se Se Sb Se Se Sb Sb Se Se Sb Se Se Sb Se Se Sb Sb Se Se Sb Se Se Sb Se Se Sb Sb Se Se Sb Se Se Sb Se Se Sb Sb Se Se Sb Se P Ga Ga P P Ga Ga P P Ga Ga P P Ga Ga P P Ga Ga P P Ga Ga P P Ga Ga P P Ga Ga P P Ga Ga P P Ga Ga P P Ga Ga P P Ga Ga P P Ga Ga P P Ga Ga P P Ga Ga P P Ga Ga P P Ga Ga P P Ga Ga P P Ga Ga P P Ga Ga P P Ga Ga P", "substrate_atoms": 80, "positions_from_the_learned_potential_A": [[-6.99, -9.42, 6.96], [-5.0, -11.11, 7.83], [-5.0, -6.36, 7.78], [-6.99, -1.55, 8.96], [-6.99, -7.59, 9.02], [-4.99, -3.76, 9.94], [-4.99, -10.14, 10.21], [-6.99, -5.22, 11.04], [-6.99, -0.42, 11.28], [-4.99, -2.25, 12.11], [-6.99, -8.07, 13.06], [-4.99, -6.26, 13.84], [-4.99, -11.0, 14.06], [-6.99, -4.33, 14.95], [-6.99, -9.64, 15.23], [-4.99, -2.0, 15.94], [-4.99, -7.3, 16.23], [-6.99, -0.63, 17.11], [-6.99, -5.38, 17.33], [-4.99, -3.57, 18.11], [-6.99, -9.39, 19.06], [-4.99, -11.2, 19.84], [-4.99, -6.45, 20.05], [-6.99, -1.49, 20.94], [-6.99, -7.81, 21.22], [-4.99, -3.82, 21.94], [-4.99, -10.15, 22.22], [-6.99, -5.18, 23.11], [-6.99, -0.44, 23.32], [-4.99, -2.25, 24.1], [-6.97, -8.08, 25.0], [-4.76, -5.88, 25.88], [-4.87, -11.03, 26.13], [-6.88, -4.19, 26.9], [-6.97, -9.13, 27.3], [-4.87, -1.36, 28.01], [-5.01, -7.2, 28.21], [-6.95, -0.53, 29.44], [-6.68, -5.35, 29.18], [-4.75, -2.53, 31.76], [-10.98, -9.42, 6.96], [-8.99, -11.11, 7.83], [-8.99, -6.36, 7.78], [-2.99, -1.55, 8.96], [-3.0, -7.59, 9.02], [-8.99, -3.76, 9.94], [-8.98, -10.14, 10.21], [-3.0, -5.22, 11.04], [-3.0, -0.42, 11.28], [-1.0, -2.25, 12.11], [-2.99, -8.07, 13.06], [-8.98, -6.26, 13.84], [-8.98, -11.0, 14.06], [-2.99, -4.33, 14.95], [-10.98, -9.64, 15.23], [-1.0, -2.0, 15.94], [-8.98, -7.3, 16.23], [-2.99, -0.63, 17.11], [-2.99, -5.38, 17.33], [-8.98, -3.57, 18.11], [-10.98, -9.39, 19.06], [-8.98, -11.2, 19.84], [-8.98, -6.45, 20.05], [-2.99, -1.49, 20.94], [-2.99, -7.81, 21.22], [-8.98, -3.82, 21.94], [-8.98, -10.15, 22.22], [-2.99, -5.18, 23.11], [-2.99, -0.44, 23.32], [-1.0, -2.25, 24.1], [-2.98, -8.03, 25.12], [-8.99, -6.12, 25.92], [-8.96, -11.01, 26.24], [-2.88, -4.41, 26.95], [-10.88, -9.46, 27.29], [-0.91, -1.39, 27.83], [-8.94, -7.43, 28.21], [-2.81, -0.49, 29.43], [-4.1, -4.67, 30.32], [-8.77, -5.74, 31.88], [-2.78, -0.64, 50.64], [-6.73, -10.81, 48.95], [-2.74, -2.11, 48.96], [-4.73, -2.58, 47.73], [-8.73, -2.58, 47.73], [-8.76, -4.52, 46.37], [-0.72, -0.64, 46.36], [-2.74, -0.64, 45.07], [-2.74, -4.52, 45.04], [-6.73, -2.58, 43.72], [-2.74, -2.58, 43.72], [-4.74, -2.58, 42.41], [-8.73, -2.58, 42.41], [-4.74, -0.64, 41.06], [-0.74, -0.64, 41.06], [-2.74, -0.64, 39.75], [-2.74, -4.52, 39.75], [-6.73, -2.58, 38.4], [-2.74, -2.58, 38.4], [-4.74, -2.54, 37.12], [-8.73, -2.55, 37.08], [-8.74, -4.53, 35.8], [-4.74, -4.51, 35.88], [-2.7, -0.66, 34.3], [-2.8, -4.51, 34.59], [-6.87, -2.76, 33.07], [-2.64, -2.73, 33.08], [-8.74, -3.38, 31.66], [-6.77, -4.52, 50.64], [-6.73, -3.05, 48.95], [-6.73, -5.99, 48.96], [-8.72, -6.46, 47.73], [-4.73, -6.46, 47.73], [-4.77, -8.4, 46.37], [-4.71, -4.52, 46.36], [-6.73, -4.52, 45.07], [-6.73, -8.4, 45.04], [-2.74, -6.46, 43.72], [-6.73, -6.46, 43.72], [-8.73, -6.46, 42.41], [-4.74, -6.46, 42.41], [-8.73, -4.52, 41.06], [-4.74, -4.52, 41.06], [-6.73, -4.52, 39.75], [-6.73, -8.4, 39.75], [-2.74, -6.46, 38.4], [-6.73, -6.46, 38.4], [-8.73, -6.47, 37.12], [-4.74, -6.49, 37.12], [-4.74, -8.41, 35.73], [-8.71, -8.38, 35.76], [-6.7, -4.52, 34.59], [-6.73, -8.38, 34.39], [-2.89, -6.39, 33.21], [-6.6, -6.34, 33.15], [-4.72, -6.68, 31.76], [-10.76, -8.4, 50.64], [-2.73, -6.93, 48.95], [-10.72, -9.86, 48.96], [-4.73, -10.34, 47.73], [-8.73, -10.34, 47.73], [-4.77, -0.64, 46.37], [-8.7, -8.4, 46.36], [-10.73, -8.4, 45.07], [-6.73, -0.64, 45.04], [-6.73, -10.34, 43.72], [-10.72, -10.34, 43.72], [-4.74, -10.34, 42.41], [-8.73, -10.34, 42.41], [-4.74, -8.4, 41.06], [-8.73, -8.4, 41.06], [-10.72, -8.4, 39.75], [-6.73, -0.64, 39.75], [-6.73, -10.34, 38.4], [-10.72, -10.34, 38.4], [-4.74, -10.34, 37.08], [-8.72, -10.37, 37.05], [-4.74, -0.68, 35.66], [-0.74, -0.62, 35.69], [-10.71, -8.41, 34.43], [-6.77, -0.68, 34.29], [-7.25, -10.3, 33.12], [-10.22, -10.32, 33.12], [-8.75, -10.08, 31.44]], "relaxed_positions_A": [[-6.99, -9.42, 6.96], [-5.0, -11.11, 7.83], [-5.0, -6.36, 7.78], [-6.99, -1.55, 8.96], [-6.99, -7.59, 9.02], [-4.99, -3.76, 9.94], [-4.99, -10.14, 10.21], [-6.99, -5.22, 11.04], [-6.99, -0.42, 11.28], [-4.99, -2.25, 12.11], [-6.99, -8.07, 13.06], [-4.99, -6.26, 13.84], [-4.99, -11.0, 14.06], [-6.99, -4.33, 14.95], [-6.99, -9.64, 15.23], [-4.99, -2.0, 15.94], [-4.99, -7.3, 16.23], [-6.99, -0.63, 17.11], [-6.99, -5.38, 17.33], [-4.99, -3.57, 18.11], [-6.99, -9.39, 19.06], [-4.99, -11.2, 19.84], [-4.99, -6.45, 20.05], [-6.99, -1.49, 20.94], [-6.99, -7.81, 21.22], [-4.99, -3.82, 21.94], [-4.99, -10.15, 22.22], [-6.99, -5.18, 23.11], [-6.99, -0.44, 23.32], [-4.99, -2.25, 24.1], [-6.99, -8.11, 25.02], [-4.77, -5.83, 25.88], [-4.87, -11.0, 26.14], [-6.86, -4.15, 26.88], [-6.98, -9.14, 27.32], [-4.88, -1.37, 28.07], [-5.03, -7.19, 28.2], [-6.96, -0.52, 29.47], [-6.69, -5.31, 29.15], [-4.75, -2.53, 31.75], [-10.98, -9.42, 6.96], [-8.99, -11.11, 7.83], [-8.99, -6.36, 7.78], [-2.99, -1.55, 8.96], [-3.0, -7.59, 9.02], [-8.99, -3.76, 9.94], [-8.98, -10.14, 10.21], [-3.0, -5.22, 11.04], [-3.0, -0.42, 11.28], [-1.0, -2.25, 12.11], [-2.99, -8.07, 13.06], [-8.98, -6.26, 13.84], [-8.98, -11.0, 14.06], [-2.99, -4.33, 14.95], [-10.98, -9.64, 15.23], [-1.0, -2.0, 15.94], [-8.98, -7.3, 16.23], [-2.99, -0.63, 17.11], [-2.99, -5.38, 17.33], [-8.98, -3.57, 18.11], [-10.98, -9.39, 19.06], [-8.98, -11.2, 19.84], [-8.98, -6.45, 20.05], [-2.99, -1.49, 20.94], [-2.99, -7.81, 21.22], [-8.98, -3.82, 21.94], [-8.98, -10.15, 22.22], [-2.99, -5.18, 23.11], [-2.99, -0.44, 23.32], [-1.0, -2.25, 24.1], [-3.0, -8.02, 25.14], [-9.0, -6.13, 25.88], [-8.98, -11.04, 26.27], [-2.9, -4.41, 26.99], [-10.88, -9.45, 27.31], [-0.92, -1.38, 27.84], [-8.95, -7.4, 28.19], [-2.8, -0.46, 29.46], [-4.11, -4.66, 30.27], [-8.77, -5.77, 31.86], [-2.78, -0.64, 50.65], [-6.73, -10.81, 48.97], [-2.74, -2.11, 48.97], [-4.73, -2.58, 47.74], [-8.73, -2.58, 47.74], [-8.76, -4.52, 46.38], [-0.72, -0.64, 46.37], [-2.74, -0.64, 45.08], [-2.74, -4.52, 45.05], [-6.73, -2.58, 43.73], [-2.74, -2.58, 43.73], [-4.74, -2.58, 42.42], [-8.73, -2.58, 42.42], [-4.74, -0.65, 41.07], [-0.75, -0.65, 41.07], [-2.74, -0.65, 39.76], [-2.74, -4.52, 39.76], [-6.73, -2.58, 38.41], [-2.74, -2.58, 38.41], [-4.74, -2.55, 37.12], [-8.73, -2.56, 37.09], [-8.73, -4.53, 35.79], [-4.74, -4.51, 35.85], [-2.7, -0.67, 34.31], [-2.79, -4.52, 34.57], [-6.87, -2.76, 33.05], [-2.64, -2.73, 33.06], [-8.75, -3.39, 31.66], [-6.77, -4.52, 50.65], [-6.73, -3.05, 48.97], [-6.73, -5.99, 48.97], [-8.72, -6.46, 47.74], [-4.73, -6.46, 47.74], [-4.77, -8.4, 46.38], [-4.71, -4.52, 46.37], [-6.74, -4.52, 45.08], [-6.73, -8.4, 45.05], [-2.74, -6.46, 43.73], [-6.73, -6.46, 43.73], [-8.73, -6.46, 42.42], [-4.74, -6.46, 42.42], [-8.73, -4.52, 41.07], [-4.74, -4.52, 41.07], [-6.73, -4.52, 39.76], [-6.73, -8.4, 39.76], [-2.74, -6.46, 38.41], [-6.73, -6.46, 38.41], [-8.73, -6.47, 37.12], [-4.74, -6.48, 37.13], [-4.74, -8.41, 35.74], [-8.71, -8.4, 35.74], [-6.7, -4.53, 34.57], [-6.72, -8.38, 34.39], [-2.88, -6.4, 33.17], [-6.59, -6.36, 33.11], [-4.71, -6.69, 31.72], [-10.76, -8.4, 50.65], [-2.74, -6.93, 48.97], [-10.72, -9.87, 48.97], [-4.73, -10.34, 47.74], [-8.73, -10.34, 47.74], [-4.77, -0.64, 46.38], [-8.7, -8.4, 46.37], [-10.73, -8.4, 45.08], [-6.73, -0.65, 45.05], [-6.73, -10.34, 43.73], [-10.72, -10.34, 43.73], [-4.74, -10.34, 42.42], [-8.73, -10.34, 42.42], [-4.74, -8.4, 41.07], [-8.73, -8.4, 41.07], [-10.72, -8.4, 39.76], [-6.73, -0.65, 39.76], [-6.73, -10.34, 38.41], [-10.72, -10.34, 38.41], [-4.74, -10.34, 37.09], [-8.72, -10.37, 37.06], [-4.74, -0.68, 35.66], [-0.74, -0.61, 35.7], [-10.72, -8.41, 34.43], [-6.78, -0.69, 34.3], [-7.25, -10.31, 33.13], [-10.21, -10.32, 33.14], [-8.74, -9.99, 31.48]], "largest_force_eV_per_A": 0.069}, "notes_on_the_results": {"warnings": ["Alone, the slab of GaP has states deep in its gap, as a face that isn't fully reconstructed does. Its bare levels, the dipole and the work may therefore be far from a real surface's, and so may the line-up where the crystals hardly bond.", "The joined cell has rearranged, moving an atom of Se in Sb₂Se₃ by 2.8 Å, and another search could end elsewhere.", "The crystals have begun to react or mix, and the values include that. These atoms have lost at least half of their shortest bonds to their own crystal, and are bonded to the other: 1 Se of Sb₂Se₃ (from Sb to Ga), 1 Sb of Sb₂Se₃ (from Se to P) and 1 Se of Sb₂Se₃ (from Sb to P)."]}, "run_times": ["structure search with the learned potential PET-MAD and D3 (164 atoms): 398 s on 16 vCPUs (AMD EPYC).", "r²SCAN+rVV10 potentials and edges of a bulk crystal in our DFT code, 2 runs (2 to 20 atoms): 3 to 27 s each on 16 vCPUs (AMD EPYC).", "HSE06 band edges of a bulk crystal in our DFT code, 2 runs (2 to 20 atoms): 8 to 43 s each on 16 vCPUs (AMD EPYC, Intel Xeon).", "r²SCAN+rVV10 relaxation of a slab in our DFT code, 5 runs (80 to 164 atoms): 71 to 382 s each on 16 vCPUs (AMD EPYC, Intel Xeon).", "r²SCAN+rVV10 single point of a slab in our DFT code, 5 runs (80 to 164 atoms): 37 to 392 s each on 16 vCPUs (AMD EPYC, Intel Xeon)."]}